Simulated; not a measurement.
{"formula": "Ba3YRhO6", "space_group": "R-3c", "property": "phonon spectrum", "method": {"name": "harmonic phonons by finite displacements in r²SCAN", "program": "The DFT code for the forces and phonopy 4.13 for the interpolation, with our own scripts for the force constants and sums", "known_error": "In our tests of r²SCAN on insulators without moments, the highest optical frequency at Γ, without any longitudinal shift, was typically 1.3% from the measured one (91 crystals) and the entropy at 298 K 1.2% (62), with nine in ten within about 6 and 4%, but one soft polar mode was 30% too low."}, "notes": ["The force constants are from frozen waves at 4 distinct wavevectors, on a superlattice that is at least 14 Å across.", "The LO–TO splitting is from Born charges and ε∞ found by perturbation theory with r²SCAN.", "The optical frequencies at Γ are without the shift of the longitudinal modes.", "The sums over the modes are given whether or not the crystal survives to each temperature, and leave out anharmonicity and thermal expansion.", "An instability between the calculated wavevectors could be missed, as could a weak one to a uniform strain.", "The Debye temperature is that of a Debye spectrum with the same mean frequency, and can lie far from the usual one, which rests on the sound waves.", "The dispersion's lines are in the reciprocal axes of the conventional cell, and run from Γ up to the wave that doubles the primitive cell. A point with * is interpolated, which is least sure for the lowest branches, and can make a real mode imaginary. At ζ = 0 the longitudinal modes have their shift for that direction.", "Wavevectors q are in the reciprocal axes of the conventional cell.", "The remaining notes are on the crystal's structure and ground state.", "In our tests on compounds of Rh, Ir, Pd, Pt or Au with oxygen or a halogen, the gap in r²SCAN was typically 30 to 50% narrower than HSE06's, which may itself be too wide."], "values": {"has_imaginary_modes": false, "highest_frequency_cm-1": 562, "optical_frequencies_at_gamma_cm-1": [85, 85, 87, 88, 91, 94, 94, 105, 105, 109, 117, 127, 127, 129, 129, 134, 145, 145, 150, 150, 179, 179, 193, 199, 199, 202, 212, 213, 243, 252, 257, 257, 268, 303, 303, 305, 305, 338, 338, 356, 356, 361, 361, 371, 371, 386, 386, 391, 391, 428, 444, 454, 454, 465, 470, 470, 484, 484, 491, 491, 513, 516, 546], "highest_longitudinal_frequency_at_gamma_cm-1": 562, "frequencies_at_zone_boundary_cm-1": {"q = (1/2, 0, 1/2)": [60, 60, 67, 67, 90, 90, 93, 93, 103, 103, 104, 104, 109, 109, 117, 117, 134, 134, 141, 141, 152, 152, 163, 163, 186, 186, 186, 186, 192, 192, 255, 255, 262, 262, 269, 269, 285, 285, 326, 326, 336, 336, 359, 359, 362, 362, 367, 367, 383, 383, 401, 401, 444, 444, 461, 461, 471, 471, 478, 478, 485, 485, 530, 530, 541, 541], "q = (0, 1/2, 1)": [72, 77, 79, 82, 82, 83, 87, 89, 96, 98, 102, 105, 105, 119, 121, 124, 126, 128, 146, 147, 151, 152, 159, 168, 176, 180, 189, 203, 207, 207, 217, 234, 249, 258, 263, 275, 286, 302, 313, 328, 338, 340, 347, 354, 360, 362, 370, 377, 381, 385, 394, 419, 442, 446, 456, 461, 466, 472, 474, 487, 500, 502, 510, 516, 546, 549], "q = (0, 0, 3/2)": [84, 84, 86, 86, 86, 86, 101, 101, 101, 101, 106, 106, 106, 106, 120, 120, 132, 132, 148, 148, 148, 148, 153, 153, 175, 175, 184, 184, 184, 184, 252, 252, 262, 262, 262, 262, 276, 276, 338, 338, 338, 338, 358, 358, 358, 358, 373, 373, 373, 373, 387, 387, 455, 455, 460, 460, 460, 460, 498, 498, 514, 514, 514, 514, 535, 535]}, "dispersion_cm-1": {"(ζ, 0, 0)": {"ζ = 0": [0, 0, 0, 85, 85, 87, 88, 91, 94, 94, 105, 105, 109, 117, 127, 127, 129, 129, 134, 145, 149, 150, 179, 179, 193, 193, 199, 202, 212, 213, 213, 243, 252, 257, 257, 268, 303, 305, 305, 305, 338, 347, 356, 356, 361, 361, 371, 371, 386, 386, 391, 393, 428, 444, 454, 465, 470, 470, 471, 484, 491, 491, 513, 516, 546, 562], "ζ = 3/4*": [67, 73, 75, 76, 83, 87, 93, 95, 97, 99, 104, 109, 111, 118, 118, 119, 128, 130, 131, 149, 150, 153, 167, 171, 174, 176, 185, 203, 205, 206, 218, 237, 248, 249, 266, 275, 291, 303, 310, 325, 340, 343, 355, 357, 362, 362, 365, 375, 379, 384, 393, 414, 444, 449, 456, 462, 464, 471, 480, 486, 497, 501, 512, 522, 541, 548], "ζ = 3/2": [72, 77, 79, 82, 82, 83, 87, 89, 96, 98, 102, 105, 105, 119, 121, 124, 126, 128, 146, 147, 151, 152, 159, 168, 176, 180, 189, 203, 207, 207, 217, 234, 249, 258, 263, 275, 286, 302, 313, 328, 338, 340, 347, 354, 360, 362, 370, 377, 381, 385, 394, 419, 442, 446, 456, 461, 466, 472, 474, 487, 500, 502, 510, 516, 546, 549]}, "(ζ, ζ, 0)": {"ζ = 0": [0, 0, 0, 85, 85, 87, 88, 91, 94, 94, 105, 105, 109, 117, 127, 127, 129, 129, 134, 145, 149, 150, 179, 179, 193, 193, 199, 202, 212, 213, 213, 243, 252, 257, 257, 268, 303, 305, 305, 305, 338, 347, 356, 356, 361, 361, 371, 371, 386, 386, 391, 393, 428, 444, 454, 465, 470, 470, 471, 484, 491, 491, 513, 516, 546, 562], "ζ = 1/3*": [52, 59, 82, 83, 83, 87, 88, 96, 99, 101, 102, 106, 109, 110, 116, 119, 127, 128, 135, 146, 151, 156, 171, 174, 180, 184, 191, 202, 208, 208, 216, 239, 248, 258, 265, 268, 287, 308, 310, 330, 334, 339, 350, 356, 361, 362, 368, 375, 382, 383, 392, 414, 439, 449, 457, 464, 465, 472, 472, 484, 491, 501, 514, 514, 549, 552], "ζ = 1/2": [72, 77, 79, 82, 82, 83, 87, 89, 96, 98, 102, 105, 105, 119, 121, 124, 126, 128, 146, 147, 151, 152, 159, 168, 176, 180, 189, 203, 207, 207, 217, 234, 249, 258, 263, 275, 286, 302, 313, 328, 338, 340, 347, 354, 360, 362, 370, 377, 381, 385, 394, 419, 442, 446, 456, 461, 466, 472, 474, 487, 500, 502, 510, 516, 546, 549]}, "(0, 0, ζ)": {"ζ = 0": [0, 0, 0, 85, 85, 87, 89, 91, 94, 94, 105, 105, 117, 118, 127, 127, 129, 129, 134, 145, 145, 150, 150, 179, 179, 193, 199, 199, 202, 212, 213, 249, 257, 257, 268, 289, 303, 303, 305, 305, 338, 338, 356, 356, 361, 361, 371, 371, 386, 391, 391, 427, 444, 454, 454, 465, 470, 470, 484, 484, 491, 491, 513, 516, 541, 546], "ζ = 3/4*": [56, 56, 80, 82, 82, 90, 90, 96, 96, 98, 101, 107, 112, 112, 121, 121, 131, 131, 148, 148, 150, 150, 154, 175, 176, 176, 178, 188, 197, 197, 247, 251, 251, 253, 260, 279, 298, 298, 316, 316, 341, 341, 357, 357, 362, 362, 372, 372, 384, 384, 390, 421, 446, 453, 453, 460, 460, 470, 480, 484, 484, 511, 521, 521, 534, 545], "ζ = 3/2": [84, 84, 86, 86, 86, 86, 101, 101, 101, 101, 106, 106, 106, 106, 120, 120, 132, 132, 148, 148, 148, 148, 153, 153, 175, 175, 184, 184, 184, 184, 252, 252, 262, 262, 262, 262, 276, 276, 338, 338, 338, 338, 358, 358, 358, 358, 373, 373, 373, 373, 387, 387, 455, 455, 460, 460, 460, 460, 498, 498, 514, 514, 514, 514, 535, 535]}}, "density_of_states": {"bin_width_cm-1": 40, "percent_of_modes": [0, 4, 18, 11, 10, 2, 8, 4, 8, 11, 2, 10, 6, 4, 0]}, "mean_frequency_cm-1": 270, "mean_frequency_by_element_cm-1": {"Ba": 110, "Y": 206, "Rh": 234, "O": 367}, "debye_temperature_of_the_mean_frequency_K": 518, "widest_gap_cm-1": 0, "zero_point_energy_meV_per_atom": 50.2, "vibrational_free_energy_meV_per_atom": {"50 K": 50, "100 K": 47, "200 K": 35, "298 K": 13, "600 K": -93, "1000 K": -290}, "vibrational_entropy_J_per_K_mol_atoms": {"50 K": 2.1, "100 K": 7.3, "200 K": 17.2, "298 K": 25.1, "600 K": 41.0, "1000 K": 53.4}, "isochoric_heat_capacity_J_per_K_mol_atoms": {"50 K": 4.6, "100 K": 10.6, "200 K": 17.9, "298 K": 21.1, "600 K": 23.9, "1000 K": 24.5}, "isochoric_specific_heat_at_298_K_J_per_g_K": 0.332, "mean_on_site_force_constant_N_per_m": {"Ba": 109, "Y": 269, "Rh": 427, "O": 139}, "rms_displacement_along_one_axis_at_298_K_Å": {"Ba": 0.079, "Y": 0.065, "Rh": 0.06, "O": 0.085}, "rms_displacement_along_one_axis_at_0_K_Å": {"Ba": 0.035, "Y": 0.034, "Rh": 0.031, "O": 0.058}, "rms_displacement_by_axis_at_298_K_Å": {"Ba": {"c": 0.08, "perpendicular to c": 0.078}, "Y": {"c": 0.062, "perpendicular to c": 0.066}, "Rh": {"c": 0.056, "perpendicular to c": 0.061}, "O": {"c": 0.079, "perpendicular to c": 0.087}}}, "structure": {"cell": {"a": 10.295, "c": 11.566}, "sites": [["Ba", "18e", 0.3677, 0, 0.25], ["Y", "6a", 0, 0, 0.25], ["Rh", "6b", 0, 0, 0], ["O", "36f", 0.0187, 0.1684, 0.3864]], "relaxed_in": "r²SCAN", "starting_structure": "a guess, made by putting other elements into another crystal's structure, and relaxing or resizing it with learned potentials"}, "ground_state": {"method": "r²SCAN", "program": "dft", "energy_above_hull_meV_per_atom": 0, "magnetic_order": "none"}, "notes_on_the_results": {"notes": ["The zone's boundary is listed only where a wave doubles the cell. The softest mode there has 68% of its kinetic energy on Ba, 11% on Y and 11% on O, and moves the atoms mostly perpendicular to c. Ba moves furthest.", "The spectrum has no gap wider than 6 cm⁻¹."]}, "run_times": {"this_property": ["r²SCAN single point (22 atoms, 4×4×4 k-mesh): 20 s on 4 vCPUs (AMD EPYC).", "r²SCAN single point, 56 runs: from 13 s (22 atoms, 4×4×4 k-mesh) to 37 s (44 atoms, 32 k-points) on 16 vCPUs (AMD EPYC), summing to 23 min.", "r²SCAN DFPT permittivity and Born charges with their ground state (22 atoms, 54 k-points, further k-points of its own for the field's response): 16 s on 16 vCPUs (AMD EPYC).", "phonopy, phonon spectrum and thermal properties from given force constants (22 atoms): 4 s on 4 vCPUs (AMD EPYC).", "phonopy, phonon density of states from given force constants (22 atoms): 3 s on 4 vCPUs (AMD EPYC).", "phonopy, phonon dispersion from given force constants (22 atoms): 2 s on 4 vCPUs (AMD EPYC).", "Together these used 6.3 vCPU-hours."]}}